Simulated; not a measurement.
{"title": "Diffusion of Cr through Pd₂Si, as an interstitial", "method": "Plane-wave PAW DFT in our DFT code, in a neutral periodic cell of the ideal crystal, of fixed size, at 0 K, with no zero-point energy or spin–orbit coupling. The learned potential PET-OMat-S 1.0 proposed starting structures, and gives none of the values. r²SCAN relaxed them with quicker settings: a 2×2×2 k-mesh, a smearing of 0.2 eV, coarser grids, larger cores for a host's late metals, and plane waves that fade out around 390 eV. r²SCAN's energies are single points at those structures, on a 6×6×5 mesh (interpolated from a coarser one) with that cutoff at 510 eV and a search for lower electronic and magnetic states, and are extrapolated from a smearing of 0.1 eV to none. PBEsol, RPBE and optB86b-vdW gave single points on the coarse mesh, with spin only where r²SCAN has moments and with those structures stretched to each one's own lattice, and take r²SCAN's correction for the mesh.", "search": "The potential found 12 forms and tried 76 paths between them. r²SCAN then made 17 relaxations, screened the saddles that could matter by single points, and made 14 climbing-image elastic bands, from bent starts. No saddle's vibrations were calculated. The search lets the guest push out a host atom that stays near, but adds no other defect to the ideal crystal. This is diffusion through the perfect lattice, while in a real film grain boundaries are often much faster.", "definitions": "The migration barrier is the highest saddle of the lowest path found on which the guest can travel without end, over the defect's lowest form. The highest saddle over the guest's own element is the solution energy plus the barrier. The guest comes from body-centred cubic Cr, begun antiferromagnetic, whose atoms' moments, in μB, are 2.5 in r²SCAN, 0.0 in PBEsol, 1.4 in RPBE and 0.8 in optB86b-vdW. A relaxation volume is by how much the defect would swell the crystal at a fixed shape (which the bulk modulus also assumes), and directions are on the conventional cell's three axes.", "known_errors": "Interstitials' barriers in compounds haven't been checked against measurements. In tests, a final mesh 1.6 times as dense moved 9 barriers by 0.01 eV on average (0.4% of their size, and 0.03 eV at most), and 21 vacancies' formation energies by 0.03 eV on average (1.4% of their size, and 0.13 eV at most). Cells of twice the size moved 14 barriers by 0.09 eV on average (3.0% of their size, and 0.39 eV at most), and 12 vacancies' formation energies by 0.07 eV on average (2.3% of their size, and 0.29 eV at most). VASP in our DFT code's place moved 7 barriers by 0.01 eV on average (0.3% of their size, and 0.02 eV at most), and 4 vacancies' formation energies by 0.01 eV on average (0.3% of their size, and 0.02 eV at most). The search can miss a lower path or form. Of 53 routes that a test searched again, twice as hard and with other potentials, 4 ended with a saddle or a resting form over 0.1 eV lower, and 2 with one that much higher, by up to 23% of the barrier. ", "host": {"name": "Pd₂Si", "structure": "Fe₂P type", "space_group": "P-62m (189)", "r²SCAN lattice constants, Å": [6.468, 6.468, 3.505], "r²SCAN bulk modulus, GPa": 194, "supercell": "108 sites, at least 11.2 Å from their images", "formation energy, eV per atom": {"r²SCAN": -0.69, "PBEsol": -0.76, "RPBE": -0.66, "optB86b-vdW": -0.67}, "r²SCAN mean Bader charges, e": {"Pd": -0.38, "Si": 0.77}, "r²SCAN chemical potentials, in eV from the pure elements'": {"Pd-rich": {"Pd": 0.0, "Si": -2.08}, "Si-rich": {"Pd": -1.04, "Si": 0.0}}}, "no_result": "The highest saddle of the lowest path wasn't converged in r²SCAN.", "the lowest form, in r²SCAN": {"form": "The guest lies off the sites, 1.75 Å from the nearest. Empty or shared sites: Si (1.8 Å from the guest), Si (1.8 Å from the guest). An atom of Si (2.6 Å from the guest) lies off the sites, 2.39 Å from an atom of Pd. An atom of Si (2.6 Å from the guest) lies off the sites, 2.39 Å from an atom of Pd.", "guest's nearest atoms' distances, Å": {"Pd": [2.53, 2.53, 2.53, 2.89, 2.89, 2.89, 2.9, 2.9, 2.9], "Si": [2.58, 2.58]}, "guest's Bader charge, e": 0.83, "guest's Bader volume, Å³": 11.1, "guest's moment, μB": 3.6, "relaxation volume, Å³": 17.8, "atoms around the guest (x y z from it, Å)": "Pd -0.66 -2.44 0.00; Pd -1.77 1.81 0.00; Pd 2.45 0.64 0.00; Si 0.00 0.00 -2.58; Si 0.00 0.00 2.58; Pd 1.48 -1.75 1.76; Pd 1.48 -1.75 -1.76; Pd -2.26 -0.39 1.77; Pd -2.26 -0.39 -1.77; Pd 0.78 2.16 1.76; Pd 0.78 2.16 -1.76"}, "run_times": ["r²SCAN relaxation of the perfect supercell, in our DFT code (108 atoms): 83 s on 16 vCPUs (AMD EPYC).", "r²SCAN single points at the full cutoff, on the fine mesh with a search for lower electronic states, and on the coarse mesh, in our DFT code, 4 runs (108 to 109 atoms): 30 to 34 s each on one H100.", "single points in PBEsol, RPBE, optB86b-vdW, in our DFT code, 2 runs (108 to 109 atoms): 16 to 65 s each on one H100.", "relaxations of a reference crystal or molecule in each functional, in our DFT code, 8 runs (1 to 9 atoms): 6 to 66 s each on 8 vCPUs (AMD EPYC, AMD EPYC 9755, Intel Xeon).", "a search for forms and paths with the learned potential PET-OMat-S 1.0, which only proposes structures, 2 runs (109 atoms): 969 to 1,192 s each on 8 vCPUs (Intel Xeon).", "a stretch of the search for the lowest path, which is many r²SCAN relaxations and elastic bands, in our DFT code (109 atoms): 889 s on one H100."]}